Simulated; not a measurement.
{"formula": "Tl2Ag2TiSe4", "space_group": "C222", "property": "orbital make-up of the electronic states", "method": {"name": "r²SCAN+rVV10, with Löwdin's projections of the states", "program": "our DFT code", "known_error": "In our tests on 61 crystals, our DFT code and VASP agreed within 0.05 eV on a centre and 1 point on a share nine times in ten, but another choice of orbitals often changes a share by 10 to 60% of itself, and typically moves a centre by 0.1 eV, or by 0.3 for an early metal's d and 0.7 for a metal's p."}, "notes": ["Our DFT code projects the states on free atoms' orbitals, made orthogonal by Löwdin's method, and our own script averages over energy, so counts and shares are approximate.", "A shell's centre is the mean energy of the middle 80% of its filled states, over all its element's atoms, and its marks are the means around their 10% and 90% points. Its count includes its share of the bonds, so a formally empty shell has one too.", "Energies are from the valence-band top, and states are counted down to −12 eV, or −17 for Tl 6s, Tl 6p, Ti 3d and Se 4p. A shell may have gaps between its marks, so its centre is a mean and needn't be a level. Weight in a distant band can pull a mark far out, and the centre too.", "The shares of the highest filled and the lowest empty state are means over any states that are degenerate with them. Those within 0.3 eV can differ, since a flatter band nearby can outweigh that state.", "The rest of the states lies in shells that aren't named, such as most elements' outer s, or in no orbital, as between the atoms. Most metals' empty p shells aren't projected on, so their neighbours' counts and shares take in part of that weight.", "These states are calculated without spin–orbit coupling, which would split Se 4p and Tl 6p.", "The remaining notes are on the crystal's structure and ground state.", "r²SCAN+rVV10 puts Cu's and Ag's filled d levels too high, so such a compound's gap is typically 0.6 to 1.1 eV too narrow, and can close.", "With spin–orbit coupling a gap in r²SCAN+rVV10 is usually too narrow, so it needn't be nearer the real one than the gap without."], "structure": {"cell": {"a": 6.028, "b": 13.364, "c": 6.006}, "sites": [["Tl", "4k", 0.25, 0.25, 0.2466], ["Ag", "2a", 0, 0, 0], ["Ag", "2c", 0.5, 0, 0.5], ["Ti", "2b", 0, 0.5, 0], ["Se", "8l", 0.2233, 0.3868, 0.7774]], "relaxed_in": "r²SCAN+rVV10", "starting_structure": "a guess, made by putting other elements into another crystal's structure, and relaxing or resizing it with learned potentials"}, "values": {"filled_shells": {"Tl 6s": {"electrons_per_atom": 1.9, "centre_eV": -4.89, "lower_mark_eV": -6.1, "upper_mark_eV": -1.8}, "Tl 6p": {"electrons_per_atom": 0.9, "centre_eV": null, "lower_mark_eV": null, "upper_mark_eV": -1.1}, "Ag 4d": {"electrons_per_atom": 9.7, "centre_eV": -3.94, "lower_mark_eV": -4.8, "upper_mark_eV": -1.9}, "Ti 3d": {"electrons_per_atom": 2.8, "centre_eV": -2.23, "lower_mark_eV": -6.4, "upper_mark_eV": -1.0}, "Se 4p": {"electrons_per_atom": 4.6, "centre_eV": -2.53, "lower_mark_eV": -5.0, "upper_mark_eV": -0.7}}, "shares_within_0.3_eV_of_the_valence_band_top_percent": {"Se 4p": 73, "Ag 4d": 20, "Tl 6p": 2, "Ti 3d": 1, "Tl 6s": 1, "the rest": 3}, "shares_within_0.3_eV_of_the_conduction_band_bottom_percent": {"Ti 3d": 56, "Tl 6p": 23, "Se 4p": 11, "Ag 4d": 3, "the rest": 7}, "shares_of_the_highest_filled_state_percent": {"Se 4p": 76, "Ag 4d": 22, "the rest": 2}, "shares_of_the_lowest_empty_state_percent": {"Ti 3d": 46, "Tl 6p": 41, "Ag 4d": 3, "Se 4p": 2, "the rest": 9}}, "ground_state": {"method": "r²SCAN+rVV10", "program": "our DFT code", "energy_above_hull_meV_per_atom": 0, "magnetic_order": "none"}, "notes_on_the_results": {"notes": ["Part of Tl 6p lies far down, among the s bands, which pull its lower mark down to −12.9 eV, and can pull its centre too, which comes out at −4.31 eV, so neither is given as a value."]}, "run_times": {"this_property": ["Our DFT code, r²SCAN+rVV10 single point with density of states (9 atoms, 100 k-points, 900-point k-mesh for the density of states): 57 s on 16 vCPUs (Intel Xeon)."]}}